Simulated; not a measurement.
{"subject": "Diffusion of P along the Σ13 (31-40)[0001] symmetric tilt boundary of Ru (hcp)", "series": ["Solutes and the host's own atoms diffusing along the Σ13 (31-40)[0001] symmetric tilt boundary of Ru (hcp), in which the moving element changes", "Diffusion of P along grain boundaries of Ru (hcp), in which the boundary changes", "Diffusion of P along the Σ13 (31-40)[0001] symmetric tilt boundary of metals, in which the host changes"], "method": "Plane-wave PAW r²SCAN, at a cutoff of 450 eV, with no spin–orbit coupling, zero-point energy, tunnelling or entropy. The periodic cell has 144 sites and one defect, 8.5 Å from its images. Its size is fixed, as are the atoms at its second boundary, 12.0 Å away. The perfect crystal's cell has 96 sites, and meshes that are about as dense. A learned potential proposed the defect's forms and the hops between them, some of several atoms at once, within about 4.5 Å of the boundary. An optimiser of ours then relaxed on r²SCAN's forces the forms that might be lowest, and the forms and saddles of the lowest routes, aiming at 0.03 eV/Å, on 5 k-points and with a Gaussian smearing of 0.25 eV. Those runs had no spin. It passed by those of the host's hops that the potential, corrected by the case's DFT results, put about 0.3 eV or more under their route's top. Hops in which atoms pass from site to site in a ring round the cell were left out. Each relaxed hop was traced from end to end, in steps that move no atom by more than about 1 Å, so a short one may have no points but its ends and its top. No frequencies were calculated. Each energy is a single point on 30 k-points, with a search for lower electronic states, extrapolated from a smearing of 0.15 eV. There the program solves a few k-points and interpolates to the rest, and the search's trials take a coarser mesh. The other methods are such single points on r²SCAN's deciding structures, on 30 k-points, scaled to their own volume of Ru: PBEsol (360 eV, lengths × 0.9954) and RPBE (360 eV, lengths × 1.0116). Lengths, charges and moments are r²SCAN's. A route is a chain of hops that carries P on without end, at least partly along the named direction, and its migration barrier is its highest point over that defect's lowest form. A guest and its vacancy or extra atom travel together, within about half the cell's width, so routes on which they part are left out. Each activation energy counts from the lowest state in its own cell, so where the boundary binds the mover it can have a higher one than the crystal and still carry more. An activation energy adds the cost of forming that defect from the lowest state of P in the same cell, with the host's atoms taken from or given to the perfect crystal.", "known_errors": "In random cases without a gap, a second search, twice as hard and on another potential, changed the easiest direction's value by 0.03 eV on average (2% of the mean value), and by over 0.1 eV in 4 of 32, and the other direction's by 0.02 eV on average (1% of the mean value), and by over 0.1 eV in 3 of 32. In tests, mostly of metals' grain boundaries, a new search in a cell of about twice the area changed the easiest direction's value by 0.15 eV on average (8% of the mean value), and by over 0.1 eV in 7 of 12, and the other direction's by 0.13 eV on average (6% of the mean value), and by over 0.1 eV in 3 of 11. One ordered boundary or interface at 0 K isn't a real one, which is more disordered and has many routes.", "lab_check": "This sort missed its lab check, of activation energies in metals. Differences between guests in one metal were off by 0.41 eV, or 148% of their measured size. Differences between metals' self-diffusion were off by 0.50 eV, or 54% of their measured size. Most guests' measurements are of the triple product, which includes segregation, and were compared with the route's top over the guest in the perfect crystal. The median of three of our higher-energy boundaries stood for a polycrystal. Each was taken in its easiest direction, though a real polycrystal needs the harder ones too.", "clean_boundary": {"method": "r²SCAN", "crystal": "hcp", "sigma": 13, "disorientation_deg": 27.8, "work_of_separation_J_m2": 5.06, "roomiest_hole_radius_A": 1.99, "roomiest_hole_radius_in_the_bulk_A": 1.89, "repeat_in_coincidence_cells": 1, "found_by": "A search of 13,219 trials on interatomic potentials, ranked by the learned PET-MAD, varied the grains' slide, the boundary's number of atoms and its repeat, at the crystal's composition. r²SCAN relaxed the lowest candidates, and this is the lowest of those that ended soundly, or the simplest that ties with it."}, "in_the_perfect_crystal": [{"defect": "P on a site", "searched": {"PET-MAD": {"starts": 5, "forms": 1}, "r²SCAN": {"forms": 1}}, "forms": [{"form": "A", "P": {"neighbours_A": {"Ru": [2.63, 2.63, 2.63, 2.63, 2.63, 2.64, 2.71, 2.72, 2.72, 2.72, 2.73, 2.73]}, "next_atom_beyond_those_A": 3.78, "Voronoi_volume_A3": 13.5, "from_the_nearest_Ru_site_A": 0.01, "Bader_charge_e": -0.37}, "over_the_lowest_form_eV": {"r²SCAN": 0.0}}], "lowest_form_over_the_lowest_state_of_P_here_eV": {"r²SCAN": 0.0, "PBEsol": 0.0, "RPBE": 0.0}}, {"defect": "P in place of Ru, with one Ru vacancy", "searched": {"PET-MAD": {"starts": 40, "forms": 12, "paths": 40}, "r²SCAN": {"forms": 3, "paths": 2, "further_tops_looked_at": 1}}, "forms": [{"form": "A", "P": {"neighbours_A": {"Ru": [2.57, 2.57, 2.58, 2.58, 2.66, 2.69, 2.69, 2.72, 2.72, 2.81, 2.81]}, "next_atom_beyond_those_A": 3.72, "Voronoi_volume_A3": 14.6, "from_the_nearest_Ru_site_A": 0.11, "Bader_charge_e": -0.38}, "emptiest_Ru_site_before_it_was_emptied": {"neighbours_A": {"Ru": [2.64, 2.64, 2.64, 2.64, 2.64, 2.64, 2.7, 2.7, 2.7, 2.7, 2.7, 2.7]}, "next_atom_beyond_those_A": 3.78, "Voronoi_volume_A3": 13.5}, "nearest_atom_to_that_site_now_A": 2.54, "P_to_that_A": 2.54, "over_the_lowest_form_eV": {"r²SCAN": 0.0}}, {"form": "B", "P": {"neighbours_A": {"Ru": [2.31, 2.32, 2.32, 2.32]}, "next_atom_beyond_those_A": 3.02, "Voronoi_volume_A3": 16.4, "from_the_nearest_Ru_site_A": 1.31, "Bader_charge_e": -0.11}, "emptiest_Ru_site_before_it_was_emptied": {"neighbours_A": {"Ru": [2.64, 2.64, 2.64, 2.64, 2.64, 2.64, 2.7, 2.7, 2.7, 2.7, 2.7, 2.7]}, "next_atom_beyond_those_A": 3.78, "Voronoi_volume_A3": 13.5}, "nearest_atom_to_that_site_now_A": 1.33, "P_to_that_A": 1.33, "over_the_lowest_form_eV": {"r²SCAN": 0.08}}, {"form": "C", "P": {"neighbours_A": {"Ru": [2.57, 2.58, 2.59, 2.59, 2.59, 2.6, 2.69, 2.7, 2.75, 2.85, 2.86]}, "next_atom_beyond_those_A": 3.66, "Voronoi_volume_A3": 14.4, "from_the_nearest_Ru_site_A": 0.16, "Bader_charge_e": -0.39}, "emptiest_Ru_site_before_it_was_emptied": {"neighbours_A": {"Ru": [2.64, 2.64, 2.64, 2.64, 2.64, 2.64, 2.7, 2.7, 2.7, 2.7, 2.7, 2.7]}, "next_atom_beyond_those_A": 3.78, "Voronoi_volume_A3": 13.5}, "nearest_atom_to_that_site_now_A": 2.61, "P_to_that_A": 2.71, "over_the_lowest_form_eV": {"r²SCAN": 0.09}}], "lowest_form_over_the_lowest_state_of_P_here_eV": {"r²SCAN": 2.3, "PBEsol": 2.54, "RPBE": 2.17}, "main_hops": [{"hop": 1, "between_forms": ["A", "B"], "atoms_that_move_A": [["P", 1.21]], "P_at_the_top": {"neighbours_A": {"Ru": [2.35, 2.35, 2.35, 2.35]}, "next_atom_beyond_those_A": 2.86, "Voronoi_volume_A3": 16.2, "Bader_charge_e": -0.17}, "top_over_its_two_ends_eV": {"r²SCAN": [0.1, 0.02]}, "top_over_the_lowest_form_eV": {"r²SCAN": 0.1}}, {"hop": 2, "between_forms": ["A", "C"], "atoms_that_move_A": [["Ru", 2.57]], "Ru_at_the_top": {"neighbours_A": {"P": [2.25], "Ru": [2.42, 2.54, 2.72, 2.74, 2.82]}, "next_atom_beyond_those_A": 2.93, "Voronoi_volume_A3": 17.3, "Bader_charge_e": 0.05}, "top_over_its_two_ends_eV": {"r²SCAN": [1.32, 1.23]}, "top_over_the_lowest_form_eV": {"r²SCAN": 1.32}}], "lowest_route_in_any_direction": {"hops_in_a_repeat": 8, "repeat_A": 4.26, "highest_hop": 2, "migration_barrier_eV": {"r²SCAN": 1.32, "PBEsol": 1.42, "RPBE": 1.18}}}, {"defect": "P as an interstitial, or on a site beside an interstitial Ru atom", "searched": {"PET-MAD": {"starts": 87, "forms": 15, "paths": 246}, "r²SCAN": {"forms": 2, "paths": 1, "further_tops_looked_at": 11}}, "forms": [{"form": "A", "P": {"neighbours_A": {"Ru": [2.13, 2.13, 2.13, 2.13, 2.13, 2.13]}, "next_atom_beyond_those_A": 3.34, "Voronoi_volume_A3": 9.7, "from_the_nearest_Ru_site_A": 1.89, "Bader_charge_e": 0.13}, "over_the_lowest_form_eV": {"r²SCAN": 0.0}}], "lowest_form_over_the_lowest_state_of_P_here_eV": {"r²SCAN": 3.06, "PBEsol": 3.37, "RPBE": 2.77}, "main_hops": [{"hop": 1, "between_forms": ["A", "A"], "atoms_that_move_A": [["P", 2.71]], "P_at_the_top": {"neighbours_A": {"Ru": [2.04, 2.07, 2.07, 2.17]}, "next_atom_beyond_those_A": 2.85, "Voronoi_volume_A3": 11.5, "Bader_charge_e": 0.52}}], "lowest_route_in_any_direction": {"hops_in_a_repeat": 1, "repeat_A": 2.7, "highest_hop": 1}}], "at_the_boundary": [{"defect": "P on a site", "searched": {"PET-MAD": {"starts": 29, "forms": 14}, "r²SCAN": {"forms": 1}}, "forms": [{"form": "A", "P": {"height_A": 0.65, "neighbours_A": {"Ru": [2.34, 2.4, 2.49, 2.51, 2.51, 2.54, 2.58, 2.58, 2.61]}, "next_atom_beyond_those_A": 3.47, "Voronoi_volume_A3": 12.9, "from_the_nearest_Ru_site_A": 0.35, "Bader_charge_e": -0.34}, "over_the_lowest_form_eV": {"r²SCAN": 0.0}}], "lowest_form_over_the_lowest_state_of_P_here_eV": {"r²SCAN": 0.0, "PBEsol": 0.0, "RPBE": 0.0}}, {"defect": "P in place of Ru, with one Ru vacancy", "searched": {"PET-MAD": {"starts": 292, "forms": 270, "paths": 421}, "r²SCAN": {"forms": 12, "paths": 11, "further_tops_looked_at": 13}}, "forms": [{"form": "A", "P": {"height_A": 0.67, "neighbours_A": {"Ru": [2.31, 2.39, 2.41, 2.5, 2.5, 2.51, 2.56, 2.56, 2.6]}, "next_atom_beyond_those_A": 3.44, "Voronoi_volume_A3": 12.5, "from_the_nearest_Ru_site_A": 0.3, "Bader_charge_e": -0.31}, "emptiest_Ru_site_before_it_was_emptied": {"height_A": 0.56, "neighbours_A": {"Ru": [2.4, 2.46, 2.55, 2.61, 2.61, 2.64, 2.64, 2.64, 2.83, 3.13, 3.13]}, "next_atom_beyond_those_A": 3.53, "Voronoi_volume_A3": 13.9}, "nearest_atom_to_that_site_now_A": 2.16, "P_to_that_A": 4.27, "over_the_lowest_form_eV": {"r²SCAN": 0.0}}, {"form": "B", "P": {"height_A": 0.68, "neighbours_A": {"Ru": [2.36, 2.37, 2.39, 2.41, 2.52, 2.55, 2.67, 2.69]}, "next_atom_beyond_those_A": 3.38, "Voronoi_volume_A3": 14.1, "from_the_nearest_Ru_site_A": 0.33, "Bader_charge_e": -0.31}, "emptiest_Ru_site_before_it_was_emptied": {"height_A": 1.96, "neighbours_A": {"Ru": [2.6, 2.61, 2.61, 2.63, 2.63, 2.66, 2.66, 2.66, 2.66, 2.68, 2.81]}, "next_atom_beyond_those_A": 3.68, "Voronoi_volume_A3": 13.8}, "nearest_atom_to_that_site_now_A": 2.21, "P_to_that_A": 2.43, "over_the_lowest_form_eV": {"r²SCAN": 0.84}}, {"form": "C", "P": {"height_A": 2.17, "neighbours_A": {"Ru": [2.34, 2.38, 2.38, 2.4, 2.46, 2.61, 2.8, 2.83, 2.89, 3.0]}, "next_atom_beyond_those_A": 3.32, "Voronoi_volume_A3": 13.6, "from_the_nearest_Ru_site_A": 0.31, "Bader_charge_e": -0.28}, "emptiest_Ru_site_before_it_was_emptied": {"height_A": 0.56, "neighbours_A": {"Ru": [2.4, 2.46, 2.55, 2.61, 2.61, 2.64, 2.64, 2.64, 2.83, 3.13, 3.13]}, "next_atom_beyond_those_A": 3.53, "Voronoi_volume_A3": 13.9}, "nearest_atom_to_that_site_now_A": 2.17, "P_to_that_A": 2.59, "over_the_lowest_form_eV": {"r²SCAN": 0.97}}, {"form": "D", "P": {"height_A": 1.04, "neighbours_A": {"Ru": [2.26, 2.28, 2.35, 2.42, 2.66, 2.76, 2.77, 2.89]}, "next_atom_beyond_those_A": 3.5, "Voronoi_volume_A3": 14.8, "from_the_nearest_Ru_site_A": 1.26, "Bader_charge_e": -0.24}, "emptiest_Ru_site_before_it_was_emptied": {"height_A": 1.96, "neighbours_A": {"Ru": [2.6, 2.61, 2.61, 2.63, 2.63, 2.66, 2.66, 2.66, 2.66, 2.68, 2.81]}, "next_atom_beyond_those_A": 3.68, "Voronoi_volume_A3": 13.8}, "nearest_atom_to_that_site_now_A": 1.56, "P_to_that_A": 1.56, "over_the_lowest_form_eV": {"r²SCAN": 1.15}}, {"form": "E", "P": {"height_A": 1.19, "neighbours_A": {"Ru": [2.26, 2.42, 2.44, 2.45, 2.47, 2.55, 2.56]}, "next_atom_beyond_those_A": 2.85, "Voronoi_volume_A3": 13.2, "from_the_nearest_Ru_site_A": 0.42, "Bader_charge_e": -0.23}, "emptiest_Ru_site_before_it_was_emptied": {"height_A": 0.56, "neighbours_A": {"Ru": [2.4, 2.46, 2.55, 2.61, 2.61, 2.64, 2.64, 2.64, 2.83, 3.13, 3.13]}, "next_atom_beyond_those_A": 3.53, "Voronoi_volume_A3": 13.9}, "nearest_atom_to_that_site_now_A": 2.16, "P_to_that_A": 5.08, "over_the_lowest_form_eV": {"r²SCAN": 1.58}}], "lowest_form_over_the_lowest_state_of_P_here_eV": {"r²SCAN": 1.08, "PBEsol": 1.19, "RPBE": 1.02}, "main_hops": [{"hop": 1, "between_forms": ["D", "C"], "atoms_that_move_A": [["P", 1.63]], "P_at_the_top": {"height_A": 1.48, "neighbours_A": {"Ru": [2.29, 2.31, 2.36, 2.39, 2.54]}, "next_atom_beyond_those_A": 3.09, "Voronoi_volume_A3": 15.2, "Bader_charge_e": -0.19}, "top_over_its_two_ends_eV": {"r²SCAN": [0.24, 0.41]}, "top_over_the_lowest_form_eV": {"r²SCAN": 1.38}}, {"hop": 2, "between_forms": ["C", "one that isn't listed"], "atoms_that_move_A": [["Ru", 1.7]], "Ru_at_the_top": {"height_A": 0.09, "neighbours_A": {"P": [2.38], "Ru": [2.46, 2.48, 2.49]}, "next_atom_beyond_those_A": 2.77, "Voronoi_volume_A3": 15.7, "Bader_charge_e": 0.07}, "top_over_the_lowest_form_eV": {"r²SCAN": 1.43}}, {"hop": 3, "between_forms": ["B", "A"], "atoms_that_move_A": [["Ru", 2.1]], "Ru_at_the_top": {"height_A": 1.13, "neighbours_A": {"Ru": [2.32, 2.43, 2.59, 2.6, 2.6]}, "next_atom_beyond_those_A": 2.9, "Voronoi_volume_A3": 16.4, "Bader_charge_e": 0.09, "moment_muB": 0.35}, "top_over_its_two_ends_eV": {"r²SCAN": [0.69, 1.53]}, "top_over_the_lowest_form_eV": {"r²SCAN": 1.53}}, {"hop": 4, "between_forms": ["A", "E"], "atoms_that_move_A": [["P", 3.04], ["Ru", 1.71]], "P_at_the_top": {"height_A": 0.67, "neighbours_A": {"Ru": [2.18, 2.19, 2.19, 2.38]}, "next_atom_beyond_those_A": 2.64, "Voronoi_volume_A3": 14.3, "Bader_charge_e": -0.04}, "top_over_its_two_ends_eV": {"r²SCAN": [2.51, 0.93]}, "top_over_the_lowest_form_eV": {"r²SCAN": 2.51}}], "lowest_route_along_[0001]": {"hops_in_a_repeat": 12, "repeat_A": {"[0001]": 4.26, "[5-720]": 0.0}, "highest_hop": 3, "migration_barrier_eV": {"r²SCAN": 1.53, "PBEsol": 1.62, "RPBE": 1.42}}, "lowest_route_along_[5-720]": {"hops_in_a_repeat": 14, "repeat_A": {"[0001]": 0.0, "[5-720]": 9.75}, "highest_hop": 4, "migration_barrier_eV": {"r²SCAN": 2.51, "PBEsol": 2.8, "RPBE": 2.34}}}, {"defect": "P as an interstitial, or on a site beside an interstitial Ru atom", "searched": {"PET-MAD": {"starts": 175, "forms": 52, "paths": 635}, "r²SCAN": {"forms": 7, "paths": 8, "further_tops_looked_at": 20}}, "forms": [{"form": "A", "P": {"height_A": 0.66, "neighbours_A": {"Ru": [2.15, 2.22, 2.26, 2.36, 2.38, 2.42, 2.66, 2.67]}, "next_atom_beyond_those_A": 2.9, "Voronoi_volume_A3": 11.1, "from_the_nearest_Ru_site_A": 1.78, "Bader_charge_e": -0.14}, "over_the_lowest_form_eV": {"r²SCAN": 0.0}}, {"form": "B", "P": {"height_A": 0.68, "neighbours_A": {"Ru": [2.16, 2.17, 2.19, 2.27, 2.4]}, "next_atom_beyond_those_A": 2.9, "Voronoi_volume_A3": 12.5, "from_the_nearest_Ru_site_A": 1.43, "Bader_charge_e": 0.03}, "host_atoms_well_off_their_sites": 1, "over_the_lowest_form_eV": {"r²SCAN": 0.98}}, {"form": "C", "P": {"height_A": 0.55, "neighbours_A": {"Ru": [2.24, 2.26, 2.32, 2.32, 2.41, 2.54, 2.77]}, "next_atom_beyond_those_A": 2.87, "Voronoi_volume_A3": 12.5, "from_the_nearest_Ru_site_A": 0.83, "Bader_charge_e": -0.16}, "Ru_atom_farthest_off_a_site": {"height_A": 0.53, "neighbours_A": {"P": [2.24], "Ru": [2.27, 2.35, 2.43, 2.56, 2.57, 2.66, 2.8]}, "next_atom_beyond_those_A": 3.07, "Voronoi_volume_A3": 12.8, "from_the_nearest_Ru_site_A": 1.5}, "P_to_that_A": 2.24, "host_atoms_well_off_their_sites": 1, "over_the_lowest_form_eV": {"r²SCAN": 1.35}}], "lowest_form_over_the_lowest_state_of_P_here_eV": {"r²SCAN": 0.81, "PBEsol": 0.86, "RPBE": 0.69}, "main_hops": [{"hop": 1, "between_forms": ["B", "B"], "atoms_that_move_A": [["P", 1.47], ["Ru", 0.81], ["Ru", 0.81]], "P_at_the_top": {"height_A": 0.67, "neighbours_A": {"Ru": [2.08, 2.1, 2.23, 2.36, 2.36, 2.36]}, "next_atom_beyond_those_A": 2.84, "Voronoi_volume_A3": 11.3, "Bader_charge_e": -0.0}, "top_over_its_two_ends_eV": {"r²SCAN": [0.56, 0.56]}, "top_over_the_lowest_form_eV": {"r²SCAN": 1.54}}, {"hop": 2, "between_forms": ["B", "C"], "atoms_that_move_A": [["P", 2.35], ["Ru", 1.56], ["Ru", 0.83]], "P_at_the_top": {"height_A": 0.58, "neighbours_A": {"Ru": [2.14, 2.14, 2.25, 2.26, 2.27, 2.39]}, "next_atom_beyond_those_A": 3.15, "Voronoi_volume_A3": 11.3, "Bader_charge_e": -0.04}, "top_over_its_two_ends_eV": {"r²SCAN": [0.8, 0.43]}, "top_over_the_lowest_form_eV": {"r²SCAN": 1.77}}, {"hop": 3, "between_forms": ["A", "C"], "atoms_that_move_A": [["P", 2.51], ["Ru", 1.65]], "P_at_the_top": {"height_A": 0.64, "neighbours_A": {"Ru": [2.3, 2.34, 2.34, 2.4, 2.47, 2.48]}, "next_atom_beyond_those_A": 2.73, "Voronoi_volume_A3": 12.9, "Bader_charge_e": -0.28}, "top_over_its_two_ends_eV": {"r²SCAN": [1.91, 0.57]}, "top_over_the_lowest_form_eV": {"r²SCAN": 1.91}}], "lowest_route_along_[0001]": {"hops_in_a_repeat": 3, "repeat_A": {"[0001]": 4.26, "[5-720]": 0.0}, "highest_hop": 1, "migration_barrier_eV": {"r²SCAN": 1.54, "PBEsol": 1.69, "RPBE": 1.44}}, "lowest_route_along_[5-720]": {"hops_in_a_repeat": 6, "repeat_A": {"[0001]": 0.0, "[5-720]": 9.75}, "highest_hop": 3, "migration_barrier_eV": {"r²SCAN": 1.91, "PBEsol": 1.99, "RPBE": 1.83}}}], "result": {"in the perfect crystal": {"carried_in_r²SCAN_by": "P in place of Ru, with one Ru vacancy", "activation_energy_eV": {"r²SCAN": 3.62, "PBEsol": 3.96, "RPBE": 3.35}}, "along [0001]": {"carried_in_r²SCAN_by": "P as an interstitial, or on a site beside an interstitial Ru atom", "activation_energy_eV": {"r²SCAN": 2.34, "PBEsol": 2.54, "RPBE": 2.13}}, "along [5-720]": {"carried_in_r²SCAN_by": "P as an interstitial, or on a site beside an interstitial Ru atom", "activation_energy_eV": {"r²SCAN": 2.72, "PBEsol": 2.85, "RPBE": 2.52}}, "segregation_energy_eV_negative_if_bound": {"r²SCAN": -2.24, "PBEsol": -2.23, "RPBE": -2.09}, "easiest_top_over_the_lowest_state_in_the_perfect_crystal_eV": {"r²SCAN": 0.1, "PBEsol": 0.31, "RPBE": 0.04}, "easiest_direction_less_the_perfect_crystal_eV": {"r²SCAN": -1.28, "PBEsol": -1.42, "RPBE": -1.22}, "agreement": "The methods agree on the sign. In r²SCAN, PBEsol and RPBE the activation energy is lower along the boundary. They span 0.20 eV, or 14% of the largest.", "with_the_segregation_energy_counted": {"about": "That difference plus the segregation energy is the change in the activation energy of the flux of P, while it's dilute and in equilibrium with the perfect crystal. A strongly bound one soon fills its sites, and then gains less.", "easiest_direction_less_the_perfect_crystal_eV": {"r²SCAN": -3.52, "PBEsol": -3.65, "RPBE": -3.31}, "agreement": "The methods agree on the sign. In r²SCAN, PBEsol and RPBE that flux has a lower activation energy along the boundary. They span 0.34 eV, or 9% of the largest."}, "log10_rates": {"about": "The common logarithm of (kT/h) exp(−E/kT), per second, with that activation energy as E. The prefactor is assumed, and entropies and correlation are left out, so it may be off by a few powers of ten.", "at_100_C": {"easiest direction": {"r²SCAN": -18.7, "PBEsol": -21.4, "RPBE": -15.9, "spread": 5.5}, "perfect crystal": {"r²SCAN": -36.0, "PBEsol": -40.6, "RPBE": -32.4, "spread": 8.2}}, "at_400_C": {"easiest direction": {"r²SCAN": -4.4, "PBEsol": -5.9, "RPBE": -2.8, "spread": 3.1}, "perfect crystal": {"r²SCAN": -14.0, "PBEsol": -16.5, "RPBE": -11.9, "spread": 4.6}}}}, "structures": {"of": "P as an interstitial, or on a site beside an interstitial Ru atom, at the boundary, relaxed in r²SCAN", "cell_A": [[8.5247, 0.0, 0.0], [4.2623, 9.7498, 0.0], [0.0, 0.0, 23.9904]], "boundary_at_z_A": 12.0, "symbols": "Ru Ru Ru Ru Ru Ru Ru Ru Ru Ru Ru Ru Ru Ru Ru Ru Ru Ru Ru Ru Ru Ru Ru Ru Ru Ru Ru Ru Ru Ru Ru Ru Ru Ru Ru Ru Ru Ru Ru Ru Ru Ru Ru Ru Ru Ru Ru Ru Ru Ru Ru Ru Ru Ru Ru Ru Ru Ru Ru Ru Ru Ru Ru Ru Ru Ru Ru Ru Ru Ru Ru Ru Ru Ru Ru Ru Ru Ru Ru Ru Ru Ru Ru Ru Ru Ru Ru Ru Ru Ru Ru Ru Ru Ru Ru Ru Ru Ru Ru Ru Ru Ru Ru Ru Ru Ru Ru Ru Ru Ru Ru Ru Ru Ru Ru Ru Ru Ru Ru Ru Ru Ru Ru Ru Ru Ru Ru Ru Ru Ru Ru Ru Ru Ru Ru Ru Ru Ru Ru Ru Ru Ru Ru Ru P", "lowest_form_A": [[3.2, 2.25, 0.56], [1.07, 8.08, 0.67], [3.2, 9.56, 0.87], [1.07, 5.43, 0.98], [3.2, 6.9, 1.82], [1.07, 2.8, 1.96], [1.07, 7.67, 22.03], [3.2, 2.03, 22.17], [1.07, 0.56, 23.01], [3.2, 4.69, 23.12], [1.07, 3.2, 23.32], [3.2, 7.13, 23.43], [7.46, 2.25, 0.56], [5.33, 8.08, 0.67], [7.46, 9.56, 0.87], [5.33, 5.43, 0.98], [7.46, 6.9, 1.82], [5.33, 2.8, 1.96], [5.33, 7.67, 22.03], [7.46, 2.03, 22.17], [5.33, 0.56, 23.01], [7.46, 4.69, 23.12], [5.33, 3.2, 23.32], [7.46, 7.13, 23.43], [3.2, 4.32, 2.2], [1.07, 0.2, 2.47], [3.2, 1.65, 3.03], [1.07, 7.3, 3.23], [3.2, 8.81, 3.56], [1.07, 4.7, 3.73], [3.2, 6.17, 4.31], [1.07, 2.08, 4.51], [3.2, 3.58, 4.84], [1.07, 9.22, 5.06], [3.2, 0.95, 5.59], [1.07, 6.59, 5.8], [3.2, 8.09, 6.15], [1.07, 3.98, 6.35], [3.2, 5.47, 6.89], [1.08, 1.36, 7.09], [3.2, 2.86, 7.44], [1.07, 8.5, 7.65], [3.2, 0.23, 8.2], [1.07, 5.88, 8.4], [3.2, 7.39, 8.74], [1.07, 3.27, 8.92], [3.2, 4.72, 9.46], [1.1, 0.63, 9.68], [3.2, 2.13, 10.02], [1.05, 7.77, 10.2], [3.24, 9.38, 10.69], [1.08, 5.07, 11.06], [3.22, 6.56, 11.29], [1.06, 2.65, 11.42], [1.01, 7.24, 12.62], [3.15, 1.63, 12.65], [1.02, 0.12, 12.81], [3.19, 4.26, 12.99], [1.06, 2.78, 13.83], [3.22, 6.78, 14.04], [1.06, 5.33, 14.31], [3.21, 9.58, 14.61], [1.04, 8.05, 15.04], [3.19, 2.4, 15.24], [1.07, 0.9, 15.61], [3.2, 4.96, 15.84], [1.06, 3.52, 16.34], [3.2, 7.66, 16.55], [1.07, 6.14, 16.89], [3.2, 0.51, 17.1], [1.07, 8.78, 17.64], [3.2, 3.15, 17.83], [1.07, 1.64, 18.2], [3.2, 5.77, 18.4], [1.06, 4.29, 18.93], [3.2, 8.4, 19.15], [1.06, 6.9, 19.48], [3.2, 1.25, 19.69], [1.07, 9.54, 20.26], [3.2, 3.9, 20.42], [1.07, 2.39, 20.77], [3.2, 6.49, 20.97], [1.06, 5.06, 21.52], [3.2, 9.18, 21.79], [7.46, 4.32, 2.2], [5.33, 0.2, 2.47], [7.46, 1.65, 3.03], [5.33, 7.3, 3.22], [7.46, 8.81, 3.56], [5.33, 4.7, 3.73], [7.46, 6.18, 4.31], [5.33, 2.08, 4.51], [7.46, 3.58, 4.84], [5.33, 9.22, 5.06], [7.46, 0.96, 5.58], [5.33, 6.59, 5.8], [7.46, 8.09, 6.16], [5.33, 3.98, 6.35], [7.46, 5.47, 6.9], [5.32, 1.36, 7.09], [7.46, 2.86, 7.43], [5.33, 8.5, 7.65], [7.46, 0.26, 8.13], [5.33, 5.88, 8.4], [7.47, 7.38, 8.76], [5.33, 3.28, 8.92], [7.46, 4.73, 9.47], [5.31, 0.62, 9.69], [7.46, 2.13, 9.97], [5.35, 7.76, 10.18], [7.46, 9.24, 10.95], [5.32, 5.06, 11.07], [7.44, 6.54, 11.3], [5.32, 2.64, 11.43], [5.39, 7.36, 12.6], [7.45, 1.68, 12.64], [5.29, 0.14, 12.82], [7.46, 4.25, 13.0], [5.33, 2.77, 13.82], [7.44, 6.86, 14.01], [5.33, 5.34, 14.28], [7.46, 9.5, 14.48], [5.34, 8.06, 15.05], [7.46, 2.4, 15.26], [5.31, 0.9, 15.6], [7.45, 5.0, 15.8], [5.33, 3.53, 16.34], [7.46, 7.65, 16.54], [5.32, 6.15, 16.89], [7.45, 0.53, 17.15], [5.32, 8.78, 17.64], [7.46, 3.15, 17.84], [5.32, 1.64, 18.2], [7.46, 5.77, 18.39], [5.33, 4.29, 18.93], [7.46, 8.4, 19.14], [5.33, 6.9, 19.48], [7.46, 1.25, 19.7], [5.33, 9.54, 20.26], [7.46, 3.91, 20.43], [5.33, 2.39, 20.77], [7.46, 6.49, 20.97], [5.33, 5.06, 21.52], [7.46, 9.18, 21.78], [2.99, 8.54, 12.66]], "top_of_the_easiest_route_A": [[3.2, 2.25, 0.56], [1.07, 8.08, 0.67], [3.2, 9.56, 0.87], [1.07, 5.43, 0.98], [3.2, 6.9, 1.82], [1.07, 2.8, 1.96], [1.07, 7.67, 22.03], [3.2, 2.03, 22.17], [1.07, 0.56, 23.01], [3.2, 4.69, 23.12], [1.07, 3.2, 23.32], [3.2, 7.13, 23.43], [7.46, 2.25, 0.56], [5.33, 8.08, 0.67], [7.46, 9.56, 0.87], [5.33, 5.43, 0.98], [7.46, 6.9, 1.82], [5.33, 2.8, 1.96], [5.33, 7.67, 22.03], [7.46, 2.03, 22.17], [5.33, 0.56, 23.01], [7.46, 4.69, 23.12], [5.33, 3.2, 23.32], [7.46, 7.13, 23.43], [3.2, 4.31, 2.21], [1.07, 0.19, 2.46], [3.2, 1.62, 3.02], [1.07, 7.27, 3.22], [3.2, 8.78, 3.56], [1.07, 4.67, 3.73], [3.2, 6.12, 4.3], [1.07, 2.03, 4.49], [3.2, 3.53, 4.84], [1.07, 9.16, 5.06], [3.21, 0.89, 5.58], [1.07, 6.52, 5.79], [3.2, 8.02, 6.15], [1.07, 3.92, 6.34], [3.19, 5.39, 6.88], [1.07, 1.3, 6.98], [3.2, 2.78, 7.44], [1.07, 8.41, 7.65], [3.23, 0.16, 8.14], [1.07, 5.76, 8.38], [3.2, 7.27, 8.72], [1.07, 3.18, 8.95], [3.2, 4.61, 9.48], [1.07, 0.6, 9.44], [3.24, 2.0, 10.02], [1.07, 7.62, 10.15], [2.99, 9.09, 11.28], [1.07, 4.93, 11.14], [3.17, 6.45, 11.33], [1.07, 2.5, 11.41], [1.07, 7.47, 12.54], [3.24, 1.74, 12.7], [1.06, 0.28, 13.31], [3.2, 4.37, 13.07], [1.07, 2.89, 13.84], [3.19, 6.99, 13.98], [1.07, 5.48, 14.27], [3.16, 9.61, 14.58], [1.07, 8.13, 15.05], [3.2, 2.49, 15.28], [1.07, 1.03, 15.74], [3.19, 5.1, 15.78], [1.07, 3.63, 16.35], [3.2, 7.72, 16.56], [1.06, 6.22, 16.89], [3.21, 0.58, 17.14], [1.07, 8.84, 17.64], [3.2, 3.22, 17.85], [1.07, 1.71, 18.24], [3.2, 5.82, 18.4], [1.07, 4.34, 18.94], [3.2, 8.45, 19.16], [1.07, 6.95, 19.48], [3.2, 1.3, 19.7], [1.07, 9.58, 20.27], [3.2, 3.94, 20.44], [1.07, 2.43, 20.78], [3.2, 6.52, 20.96], [1.07, 5.08, 21.53], [3.2, 9.19, 21.79], [7.46, 4.31, 2.21], [5.33, 0.18, 2.47], [7.46, 1.62, 3.01], [5.33, 7.26, 3.21], [7.46, 8.78, 3.56], [5.33, 4.67, 3.73], [7.46, 6.12, 4.3], [5.33, 2.02, 4.5], [7.46, 3.53, 4.84], [5.33, 9.17, 5.05], [7.45, 0.89, 5.58], [5.33, 6.51, 5.78], [7.46, 8.02, 6.15], [5.33, 3.92, 6.35], [7.47, 5.39, 6.88], [5.33, 1.28, 7.08], [7.46, 2.78, 7.44], [5.33, 8.43, 7.62], [7.43, 0.16, 8.13], [5.33, 5.72, 8.33], [7.46, 7.27, 8.72], [5.33, 3.16, 8.93], [7.46, 4.62, 9.48], [5.33, 0.47, 9.75], [7.42, 2.0, 10.02], [5.33, 7.54, 10.1], [7.67, 9.09, 11.28], [5.33, 5.04, 11.17], [7.49, 6.45, 11.33], [5.33, 2.6, 11.41], [5.33, 7.42, 12.6], [7.42, 1.74, 12.7], [5.33, 0.25, 12.96], [7.45, 4.37, 13.07], [5.33, 2.88, 13.84], [7.47, 6.99, 13.98], [5.33, 5.47, 14.3], [7.49, 9.61, 14.58], [5.33, 8.13, 15.09], [7.46, 2.49, 15.28], [5.33, 1.0, 15.64], [7.46, 5.1, 15.78], [5.33, 3.62, 16.34], [7.46, 7.72, 16.56], [5.33, 6.21, 16.91], [7.45, 0.58, 17.14], [5.33, 8.85, 17.65], [7.46, 3.22, 17.85], [5.33, 1.71, 18.21], [7.46, 5.82, 18.4], [5.33, 4.34, 18.94], [7.46, 8.45, 19.16], [5.33, 6.94, 19.49], [7.46, 1.3, 19.7], [5.33, 9.58, 20.28], [7.46, 3.94, 20.44], [5.33, 2.43, 20.78], [7.46, 6.52, 20.96], [5.33, 5.08, 21.53], [7.46, 9.19, 21.79], [5.33, 9.41, 11.32]]}, "run_times": ["search for forms and paths on the learned potential PET-MAD, 28 runs (95 to 145 atoms): 2 to 1,724 s each on 8 vCPUs (AMD EPYC, Intel Xeon).", "search for forms and paths on the learned potential PET-MAD, 2 runs (143 to 145 atoms): 1,926 to 4,262 s each on 16 vCPUs (AMD EPYC, Intel Xeon).", "force constants on the learned potential PET-MAD, from which DFT's optimiser starts, 15 runs (143 to 145 atoms): 39 to 173 s each on 8 vCPUs (AMD EPYC, Intel Xeon).", "r²SCAN relaxations of forms, paths and saddles in the DFT code, 23 runs (143 to 145 atoms): 14 to 139 s each on one H100.", "r²SCAN single point, with a search for lower electronic states, in the DFT code, 16 runs (143 to 145 atoms): 50 to 85 s each on one H100.", "PBEsol stresses of the perfect crystal, for its lattice, in the DFT code (2 atoms): 13 s on 16 vCPUs (AMD EPYC).", "PBEsol single point, with a search for lower electronic states, in the DFT code, 7 runs (143 to 145 atoms): 22 to 25 s each on one H100.", "RPBE stresses of the perfect crystal, for its lattice, in the DFT code (2 atoms): 13 s on 16 vCPUs (AMD EPYC).", "RPBE single point, with a search for lower electronic states, in the DFT code, 7 runs (143 to 145 atoms): 24 to 54 s each on one H100.", "r²SCAN single point, with a search for lower electronic states, in the DFT code (144 atoms): 60 s on one H200.", "PBEsol single point, with a search for lower electronic states, in the DFT code (144 atoms): 22 s on one H200.", "RPBE single point, with a search for lower electronic states, in the DFT code (144 atoms): 25 s on one H200.", "r²SCAN relaxations of forms, paths and saddles in the DFT code, 12 runs (95 to 97 atoms): 143 to 4,014 s each on 8 vCPUs (AMD EPYC, Intel Xeon).", "r²SCAN single point, with a search for lower electronic states, in the DFT code, 9 runs (95 to 97 atoms): 567 to 1,346 s each on 8 vCPUs (AMD EPYC, Intel Xeon).", "PBEsol single point, with a search for lower electronic states, in the DFT code, 6 runs (95 to 97 atoms): 238 to 523 s each on 8 vCPUs (AMD EPYC, AMD EPYC 9755).", "RPBE single point, with a search for lower electronic states, in the DFT code, 6 runs (95 to 97 atoms): 251 to 505 s each on 8 vCPUs (AMD EPYC, AMD EPYC 9755)."]}